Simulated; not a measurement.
{"material": "P2₁3 RuGe(110) on F-43m AlAs(110)", "family": "junctions of semiconductors and insulators", "design": {"substrate": "AlAs", "film": "RuGe", "fit": 1}, "method": "One abrupt interface between two stoichiometric slabs in vacuum, at 0 K, with the film strained to the substrate. Indices are on the axes of each space group's standard setting. Each crystal was relaxed beforehand in r²SCAN+rVV10 in VASP. The learned potential PET-MAD ranked its faces and endings, and with D3 chose the arrangement, and but for magnetic metals and some other magnets set the film's thinning and inner displacements and each slab's far face, which DFT holds as they are. r²SCAN+rVV10 in our DFT code (PAW, 480 eV, dipole correction) relaxed up to 6 Å on each side of the interface, and the same atoms of each slab alone, for up to three pairs of endings. The values are those of the pair with the highest work of separation less the cost of its two cuts, which is the potential's less what the bare slabs gain in DFT. Band edges are those of the unstrained bulk crystals in HSE06, plus any spin–orbit shift from r²SCAN in VASP, lined up by the atoms' potentials in each slab's middle, and followed to the interface along any field there.", "check_against_measurements": {"summary": "The valence offsets were compared with published measurements on 103 pairs, whatever face was measured, and the conduction offsets on 40, many of them derived from measured gaps. They were 0.91 and 0.93 eV off (root mean square). Half of the valence offsets were within 0.38 eV, but 19 missed by over 1 eV, and the worst by 3.9 eV. Sorted afterwards, those with a face that is said to be made neutral by a partly filled plane, or with a warning of a field, did no better than predicting no change, and those with a gap of over 6 eV were about 1.2 eV off. The work and the dipole are unchecked. About a fifth of the library was added after this comparison: most of its magnets, ordered alloys and semimetals, every crystal of over 24 atoms, and those with Pr, Nd or a noble gas.", "properties": {"valence offset": {"bar": "missed, with a mean error in a change of 0.92 eV, against a bar of 0.35 and 1.76 for predicting no change", "least_change_taken_as_resolved": "0.95 eV"}, "conduction offset": {"bar": "missed, with a mean error in a change of 0.70 eV, against a bar of 0.35 and 1.42 for predicting no change", "least_change_taken_as_resolved": "0.95 eV"}}}, "known_limit": "Our DFT code often warns that a k-mesh, which is shifted off Γ, lacks the crystal's symmetry. For 107 bulk crystals with that warning, the HSE06 gaps were within 0.1 eV of VASP's. Its effect on the slabs is untested.", "warnings": ["Nothing tests how far the two crystals would react in time, or whether this interface could be grown. Other faces, endings or oxygen contents can give very different values."], "caution": "Some of these results are doubtful; see the notes after them.", "substrate": {"formula": "AlAs", "space_group": "F-43m", "lattice_lengths_A": [5.667, 5.667, 5.667], "face": "(110)", "cells_in_the_ending": 1, "outer_planes_before_relaxing": "AlAs, AlAs at 2.0 Å", "on_the_relaxed_bare_face": "each element's outermost atom lies at a depth of 0.0 Å for As and 0.7 Å for Al", "hse06_gap_eV": 1.98, "r2scan_rvv10_gap_without_spin_orbit_coupling_eV": 1.76, "spin_orbit_coupling_included": true, "bare_ionisation_energy_eV": 5.74, "bare_electron_affinity_eV": 3.76}, "film": {"formula": "RuGe", "space_group": "P2_13", "lattice_lengths_A": [4.843, 4.843, 4.843], "face": "(110)", "cells_in_the_ending": 1, "outer_planes_before_relaxing": "Ge, RuGe at 0.6 Å, Ru₂ at 1.4 Å, RuGe at 2.3 Å", "on_the_relaxed_bare_face": "each element's outermost atom lies at a depth of 0.0 Å for Ge and 0.7 Å for Ru", "note": "The lattice lengths are the unstrained crystal's, and the bare levels the strained film's.", "hse06_gap_eV": 0.55, "r2scan_rvv10_gap_without_spin_orbit_coupling_eV": 0.19, "spin_orbit_coupling_included": true, "bare_ionisation_energy_eV": 5.26, "bare_electron_affinity_eV": 4.71}, "fit": "2 cells of RuGe(110) on 3 of AlAs(110), with [1-10] along [1-1-2], in 68.1 Å² and 166 atoms; the film is strained by +1.3% and +1.3% in the plane and −0.7% along its normal", "values": {"valence_offset_eV": 0.96, "conduction_offset_eV": -0.47, "work_of_separation_J_per_m2": 1.68, "shortest_distance_across_A": 2.32, "interface_dipole_eV": 0.48, "alignment": "straddling (type I), with the lower conduction edge in RuGe and the higher valence edge in RuGe"}, "standard_errors": {}, "definitions": {"valence_offset_eV": "The film's valence edge less the substrate's.", "conduction_offset_eV": "The film's conduction edge less the substrate's.", "work_of_separation_J_per_m2": "The energy to part the interface into two relaxed slabs, with the film still strained.", "shortest_distance_across_A": "The shortest distance between an atom of the substrate and one of the film.", "interface_dipole_eV": "How far joining raises the film's levels against the substrate's, from where a common vacuum level puts them."}, "search": ["the learned potential PET-MAD, with D3's dispersion, relaxed 32 placings, and has a work of separation of 1.78 J/m² for this one", "AlAs ends, before relaxing and in one cell of its face, in AlAs, AlAs at 2.0 Å", "RuGe ends, before relaxing and in one cell of its face, in Ge, RuGe at 0.6 Å, Ru₂ at 1.4 Å, RuGe at 2.3 Å", "RuGe is chiral, and the search may have laid it in either hand"], "other_endings": [], "bonding": "shortest distance across 2.32 Å (Ge–As, the film's atom first); contacts within 1.17 times their covalent radii and 0.7 Å of both atoms' shortest: Ge–As 4.4 per nm² at 2.32–2.73 Å, Ru–Al 8.8 per nm² at 2.39–2.86 Å, Ru–As 5.9 per nm² at 2.59–2.66 Å, Ge–Al 5.9 per nm² at 2.67–2.81 Å", "structure": {"cell_A": [[4.007, 5.667, 0.0], [-8.015, 5.667, 0.0], [0.0, 0.0, 53.76]], "symbols": "Al As Al As Al As Al As Al As Al As Al As Al As Al As Al As Al As Al As Al As Al As Al As Al As Al As Al As Al As Al As Al As Al As Al As Al As Al As Al As Al As Ge Ru Ge Ru Ru Ru Ge Ge Ge Ru Ge Ru Ru Ru Ge Ge Ge Ru Ge Ru Ru Ru Ge Ge Ge Ru Ge Ru Ru Ru Ge Ge Ge Ru Ge Ru Ru Ru Ge Ge Ge Ru Ge Ru Ru Ru Ge Ge Ge Ru Ge Ru Ru Ru Ge Ge Ge Ru Ge Ru Ru Ru Ge Ge Ge Ru Ge Ru Ru Ru Ge Ge Ge Ru Ge Ru Ru Ru Ge Ge Ge Ru Ge Ru Ru Ru Ge Ge Ge Ru Ge Ru Ru Ru Ge Ge Ge Ru Ge Ru Ru Ru Ge Ge Ge Ru Ge Ru Ru Ru Ge Ge", "substrate_atoms": 54, "positions_from_the_learned_potential_A": [[-4.01, 5.24, 7.28], [-2.01, 9.75, 6.61], [-2.0, 8.52, 8.73], [-4.01, 7.09, 8.84], [-4.01, 5.65, 10.84], [-2.0, 9.89, 10.8], [-2.0, 8.5, 12.83], [-4.01, 7.08, 12.83], [-4.01, 5.67, 14.83], [-6.01, 4.25, 14.83], [-2.0, 8.5, 16.83], [-4.01, 7.08, 16.83], [-3.99, 5.74, 18.9], [-5.99, 4.34, 18.75], [-1.92, 8.49, 20.62], [-3.95, 7.2, 20.95], [-2.99, 6.65, 23.24], [-5.93, 4.43, 22.44], [-4.01, 10.91, 7.28], [2.0, 4.08, 6.61], [2.0, 2.85, 8.73], [-0.0, 1.43, 8.84], [-4.01, 11.32, 10.84], [2.0, 4.22, 10.8], [2.0, 2.83, 12.83], [0.0, 1.42, 12.83], [0.0, 0.0, 14.83], [2.0, 4.25, 14.83], [2.0, 2.83, 16.83], [0.0, 1.42, 16.83], [3.98, 5.68, 18.84], [2.02, 4.2, 18.91], [1.96, 2.81, 20.99], [-0.06, 1.4, 20.87], [3.92, 5.66, 22.92], [1.86, 4.22, 23.06], [-0.0, 5.24, 7.28], [-2.01, 4.08, 6.61], [-2.0, 2.85, 8.73], [-0.0, 7.09, 8.84], [0.0, 5.65, 10.84], [-2.0, 4.22, 10.8], [-2.0, 2.83, 12.83], [-0.0, 7.08, 12.83], [-0.0, 5.67, 14.83], [-2.0, 4.25, 14.83], [-2.0, 2.83, 16.83], [0.0, 7.08, 16.83], [0.02, 5.61, 18.8], [-2.03, 4.27, 18.77], [-2.1, 2.72, 20.63], [-0.04, 6.96, 20.84], [-0.29, 5.85, 23.09], [-2.58, 4.37, 22.38], [-0.49, 0.93, 47.15], [-2.16, 2.95, 46.54], [-6.02, 8.24, 46.54], [0.27, 4.3, 45.78], [-4.73, 10.17, 45.72], [-0.15, 1.61, 44.85], [1.49, 6.39, 45.19], [-1.55, 3.56, 44.28], [1.51, 3.59, 43.83], [-0.14, 5.8, 43.26], [3.81, 5.4, 43.24], [-1.68, 1.55, 42.38], [-6.69, 7.23, 42.33], [1.83, 4.41, 41.53], [-0.45, 3.53, 41.53], [0.46, 6.42, 40.97], [-0.55, 0.73, 40.4], [-2.2, 2.97, 39.85], [-6.15, 8.26, 39.84], [0.34, 4.38, 39.0], [-4.66, 10.04, 38.96], [-0.18, 1.58, 38.13], [1.56, 6.36, 38.13], [-1.54, 3.59, 37.57], [1.45, 3.56, 37.0], [-0.19, 5.8, 36.45], [-4.14, 11.09, 36.44], [-1.66, 1.55, 35.6], [-6.66, 7.21, 35.56], [1.83, 4.41, 34.73], [-0.45, 3.53, 34.73], [0.46, 6.42, 34.17], [-0.55, 0.73, 33.6], [-2.2, 2.97, 33.05], [-6.15, 8.26, 33.04], [0.34, 4.38, 32.2], [-4.66, 10.04, 32.16], [-0.18, 1.58, 31.33], [1.56, 6.36, 31.33], [-1.54, 3.59, 30.77], [1.45, 3.56, 30.2], [-0.19, 5.8, 29.65], [-4.14, 11.09, 29.64], [-1.72, 1.56, 28.79], [-6.68, 7.21, 28.77], [1.8, 4.42, 27.93], [-0.49, 3.58, 27.94], [0.39, 6.43, 27.32], [-0.46, 0.63, 26.98], [-2.21, 3.04, 26.26], [-6.14, 8.25, 26.26], [0.46, 4.42, 25.24], [-4.7, 10.12, 25.35], [-0.01, 1.55, 24.78], [1.66, 6.56, 24.86], [-1.31, 3.37, 24.02], [-4.5, 3.77, 47.15], [-6.17, 5.79, 46.54], [-2.02, 5.41, 46.54], [-3.74, 7.14, 45.78], [-0.73, 7.33, 45.72], [-4.16, 4.45, 44.85], [-2.51, 9.22, 45.19], [-5.55, 6.39, 44.28], [-2.5, 6.43, 43.83], [-4.15, 8.63, 43.26], [-0.19, 8.24, 43.24], [-5.69, 4.39, 42.38], [-2.68, 4.39, 42.33], [-2.18, 7.25, 41.53], [-4.45, 6.36, 41.53], [-3.55, 9.26, 40.97], [-4.56, 3.56, 40.4], [-6.2, 5.8, 39.85], [-2.14, 5.43, 39.84], [-3.67, 7.22, 39.0], [-0.65, 7.21, 38.96], [-4.18, 4.41, 38.13], [-2.45, 9.2, 38.13], [-5.55, 6.42, 37.57], [-2.56, 6.4, 37.0], [-4.2, 8.63, 36.45], [-0.14, 8.26, 36.44], [-5.67, 4.38, 35.6], [-2.66, 4.38, 35.56], [-2.18, 7.25, 34.73], [-4.45, 6.36, 34.73], [-3.55, 9.26, 34.17], [-4.56, 3.56, 33.6], [-6.2, 5.8, 33.05], [-2.14, 5.43, 33.04], [-3.67, 7.22, 32.2], [-0.65, 7.21, 32.16], [-4.18, 4.41, 31.33], [-2.45, 9.2, 31.33], [-5.55, 6.42, 30.77], [-2.56, 6.4, 30.2], [-4.2, 8.63, 29.65], [-0.14, 8.26, 29.64], [-5.67, 4.35, 28.81], [-2.68, 4.4, 28.79], [-2.15, 7.21, 27.91], [-4.45, 6.36, 27.97], [-3.54, 9.19, 27.34], [-4.58, 3.59, 26.73], [-6.17, 5.68, 26.33], [-2.19, 5.46, 26.09], [-3.78, 7.22, 25.43], [-0.72, 7.22, 25.18], [-4.24, 4.48, 24.35], [-2.53, 9.15, 24.59], [-5.69, 6.56, 24.09]], "relaxed_positions_A": [[-4.01, 5.24, 7.28], [-2.01, 9.75, 6.61], [-2.0, 8.52, 8.73], [-4.01, 7.09, 8.84], [-4.01, 5.65, 10.84], [-2.0, 9.89, 10.8], [-2.0, 8.5, 12.83], [-4.01, 7.08, 12.83], [-4.01, 5.67, 14.83], [-6.01, 4.25, 14.83], [-2.0, 8.5, 16.83], [-4.01, 7.08, 16.83], [-4.01, 5.72, 18.88], [-6.0, 4.31, 18.76], [-1.93, 8.46, 20.64], [-4.01, 7.21, 20.9], [-3.19, 6.65, 23.19], [-5.94, 4.42, 22.43], [-4.01, 10.91, 7.28], [2.0, 4.08, 6.61], [2.0, 2.85, 8.73], [-0.0, 1.43, 8.84], [-4.01, 11.32, 10.84], [2.0, 4.22, 10.8], [2.0, 2.83, 12.83], [0.0, 1.42, 12.83], [0.0, 0.0, 14.83], [2.0, 4.25, 14.83], [2.0, 2.83, 16.83], [0.0, 1.42, 16.83], [3.98, 5.68, 18.84], [2.0, 4.21, 18.9], [1.92, 2.85, 21.0], [-0.08, 1.42, 20.85], [3.93, 5.7, 22.91], [1.97, 4.17, 23.15], [-0.0, 5.24, 7.28], [-2.01, 4.08, 6.61], [-2.0, 2.85, 8.73], [-0.0, 7.09, 8.84], [0.0, 5.65, 10.84], [-2.0, 4.22, 10.8], [-2.0, 2.83, 12.83], [0.0, 7.08, 12.83], [0.0, 5.67, 14.83], [-2.0, 4.25, 14.83], [-2.0, 2.83, 16.83], [0.0, 7.08, 16.83], [0.0, 5.61, 18.82], [-2.05, 4.27, 18.78], [-2.11, 2.74, 20.67], [-0.04, 6.93, 20.88], [-0.34, 5.89, 23.16], [-2.58, 4.4, 22.42], [-0.46, 0.94, 47.19], [-2.13, 2.96, 46.57], [-6.0, 8.25, 46.57], [0.3, 4.32, 45.81], [-4.71, 10.18, 45.75], [-0.13, 1.63, 44.88], [1.52, 6.4, 45.22], [-1.52, 3.57, 44.31], [1.54, 3.6, 43.86], [-0.12, 5.81, 43.29], [3.84, 5.42, 43.28], [-1.65, 1.57, 42.41], [-6.66, 7.24, 42.36], [1.86, 4.42, 41.56], [-0.42, 3.54, 41.56], [0.49, 6.43, 41.0], [-0.53, 0.74, 40.43], [-2.17, 2.98, 39.88], [-6.12, 8.27, 39.87], [0.37, 4.4, 39.03], [-4.63, 10.06, 38.99], [-0.15, 1.59, 38.16], [1.58, 6.37, 38.16], [-1.52, 3.6, 37.6], [1.48, 3.57, 37.03], [-0.17, 5.81, 36.48], [-4.12, 11.1, 36.47], [-1.64, 1.56, 35.63], [-6.64, 7.22, 35.59], [1.86, 4.42, 34.76], [-0.42, 3.54, 34.76], [0.49, 6.43, 34.2], [-0.53, 0.74, 33.63], [-2.17, 2.98, 33.08], [-6.12, 8.27, 33.07], [0.37, 4.4, 32.23], [-4.63, 10.06, 32.19], [-0.15, 1.59, 31.36], [1.58, 6.37, 31.36], [-1.52, 3.6, 30.8], [1.48, 3.57, 30.23], [-0.17, 5.81, 29.68], [-4.12, 11.1, 29.67], [-1.68, 1.58, 28.83], [-6.66, 7.23, 28.81], [1.84, 4.41, 27.96], [-0.48, 3.6, 27.97], [0.46, 6.42, 27.36], [-0.44, 0.63, 26.99], [-2.19, 3.06, 26.29], [-6.11, 8.28, 26.27], [0.5, 4.45, 25.27], [-4.64, 10.09, 25.4], [0.0, 1.55, 24.81], [1.67, 6.61, 24.75], [-1.29, 3.39, 24.06], [-4.47, 3.78, 47.19], [-6.14, 5.8, 46.57], [-1.99, 5.42, 46.57], [-3.71, 7.15, 45.81], [-0.7, 7.34, 45.75], [-4.13, 4.46, 44.88], [-2.49, 9.23, 45.22], [-5.53, 6.4, 44.31], [-2.47, 6.44, 43.86], [-4.12, 8.64, 43.29], [-0.17, 8.25, 43.28], [-5.66, 4.4, 42.41], [-2.65, 4.4, 42.36], [-2.15, 7.26, 41.56], [-4.43, 6.37, 41.56], [-3.52, 9.27, 41.0], [-4.53, 3.57, 40.43], [-6.18, 5.81, 39.88], [-2.11, 5.44, 39.87], [-3.64, 7.23, 39.03], [-0.63, 7.22, 38.99], [-4.16, 4.42, 38.16], [-2.42, 9.21, 38.16], [-5.52, 6.43, 37.6], [-2.53, 6.41, 37.03], [-4.17, 8.65, 36.48], [-0.11, 8.27, 36.47], [-5.64, 4.4, 35.63], [-2.63, 4.39, 35.59], [-2.15, 7.26, 34.76], [-4.43, 6.37, 34.76], [-3.52, 9.27, 34.2], [-4.53, 3.57, 33.63], [-6.18, 5.81, 33.08], [-2.11, 5.44, 33.07], [-3.64, 7.23, 32.23], [-0.63, 7.22, 32.19], [-4.16, 4.42, 31.36], [-2.42, 9.21, 31.36], [-5.52, 6.43, 30.8], [-2.53, 6.41, 30.23], [-4.17, 8.65, 29.68], [-0.11, 8.27, 29.67], [-5.64, 4.36, 28.86], [-2.66, 4.41, 28.81], [-2.13, 7.22, 27.96], [-4.44, 6.39, 28.02], [-3.48, 9.21, 27.38], [-4.54, 3.61, 26.78], [-6.13, 5.73, 26.38], [-2.16, 5.48, 26.12], [-3.74, 7.2, 25.45], [-0.64, 7.25, 25.28], [-4.24, 4.48, 24.43], [-2.51, 9.11, 24.57], [-5.71, 6.55, 24.13]], "largest_force_eV_per_A": 0.053}, "notes_on_the_results": {"warnings": ["Alone, the slab of RuGe has states deep in its gap, as a face that isn't fully reconstructed does. Its bare levels, the dipole and the work may therefore be far from a real surface's, and so may the line-up where the crystals hardly bond.", "The joined cell has next to no gap in r²SCAN, so the offsets depend on how the states there are filled.", "The joined cell has rearranged, moving an atom of Al in AlAs by 1.3 Å, and another search could end elsewhere."]}, "run_times": ["structure search with the learned potential PET-MAD and D3 (166 atoms): 444 s on 16 vCPUs (AMD EPYC).", "r²SCAN+rVV10 potentials and edges of a bulk crystal in our DFT code, 2 runs (2 to 8 atoms): 4 to 8 s each on 16 vCPUs (AMD EPYC).", "HSE06 band edges of a bulk crystal in our DFT code, 2 runs (2 to 8 atoms): 6 to 30 s each on 16 vCPUs (AMD EPYC, Intel Xeon).", "r²SCAN+rVV10 relaxation of a slab in our DFT code, 3 runs (54 to 166 atoms): 19 to 426 s each on 16 vCPUs (AMD EPYC).", "r²SCAN+rVV10 single point of a slab in our DFT code, 3 runs (54 to 166 atoms): 31 to 309 s each on 16 vCPUs (AMD EPYC, Intel Xeon)."]}